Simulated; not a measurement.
{"formula": "Ca4GeSi", "space_group": "R-3m", "property": "Seebeck coefficient against doping and temperature", "of": {"carriers": "electrons"}, "method": {"name": "Boltzmann equation at a constant relaxation time, on r²SCAN's bands with spin–orbit coupling", "program": "The DFT code and BoltzTraP2 26.3.1", "known_error": "In our tests on 18 doped crystals with gaps under 1 eV in r²SCAN, it missed 76 measured coefficients by 24 μV/K in the median, and nine in ten by under 100. Our checks add no k-points between the lines that a note describes, so a value can occasionally be off by several times what they show, above all where many bands cross near an edge, as in a supercell."}, "notes": ["Each mass is that of one parabolic band with as many electrons and the same conductivity or Seebeck coefficient. Those are of the electrons alone, and count the undoped crystal's own among them.", "The values without an axis are for grains of all orientations side by side.", "While one sign of carrier conducts, the coefficient depends on how the relaxation time changes with energy, and not on its length. The second set of values has scattering in proportion to the density of states, which in doped crystals missed measurements by more, nearly always falling short, and sometimes had the wrong sign.", "The highest power factor is sought among the dopings of 10¹⁷ to 10²¹ per cm³ that give the coefficient the carriers' own sign, and leave the Fermi level within 0.5 eV of the gap.", "Doping only moves the Fermi level in the static crystal's bands, which is crude at 10²¹ per cm³. Phonon drag and polarons are left out, and whether the crystal can be so doped or so heated isn't calculated."], "caution": "Some of these results are doubtful; see the notes after them.", "structure": {"cell": {"a": 5.068, "c": 24.827}, "sites": [["Ca", "6c", 0, 0, 0.1251], ["Ca", "6c", 0, 0, 0.3751], ["Ge", "3a", 0, 0, 0], ["Si", "3b", 0, 0, 0.5]], "relaxed_in": "r²SCAN", "starting_structure": "a guess, made by putting other elements into another crystal's structure, and relaxing or resizing it with learned potentials"}, "values": {"net_doping_per_cm3": [1e+18, 1e+19, 1e+20, 1e+21], "seebeck_coefficient_microvolt_per_K": {"300 K": [-487, -292, -122, -36], "600 K": [-563, -387, -201, -70], "900 K": [-358, -388, -254, -100]}, "seebeck_coefficient_with_scattering_by_density_of_states_microvolt_per_K": {"300 K": [-434, -241, -79, -12], "600 K": [-518, -328, -144, -27], "900 K": [-408, -357, -191, -45]}, "seebeck_coefficient_by_axis_microvolt_per_K": {"a": {"300 K": [-487, -292, -122, -36], "600 K": [-562, -387, -201, -70], "900 K": [-355, -387, -254, -101]}, "c": {"300 K": [-487, -292, -122, -36], "600 K": [-564, -387, -201, -70], "900 K": [-366, -390, -254, -100]}}, "conductivity_over_relaxation_time_1e18_per_ohm_m_s": {"300 K": [0.057, 0.57, 5.3, 40], "600 K": [0.056, 0.51, 4.9, 39], "900 K": [0.36, 0.63, 4.5, 37]}, "conductivity_over_relaxation_time_by_axis_1e18_per_ohm_m_s": {"a": {"300 K": [0.057, 0.57, 5.3, 40], "600 K": [0.056, 0.51, 4.9, 39], "900 K": [0.36, 0.63, 4.5, 37]}, "c": {"300 K": [0.057, 0.57, 5.3, 40], "600 K": [0.056, 0.51, 4.9, 39], "900 K": [0.36, 0.63, 4.5, 37]}}, "undoped_seebeck_coefficient_microvolt_per_K": {"600 K": -497, "900 K": -347}, "undoped_seebeck_coefficient_with_scattering_by_density_of_states_microvolt_per_K": {"600 K": -626, "900 K": -414}, "undoped_seebeck_coefficient_by_axis_microvolt_per_K": {"a": {"600 K": -489, "900 K": -343}, "c": {"600 K": -515, "900 K": -355}}, "undoped_conductivity_over_relaxation_time_1e18_per_ohm_m_s": {"600 K": 0.017, "900 K": 0.34}, "undoped_conductivity_over_relaxation_time_by_axis_1e18_per_ohm_m_s": {"a": {"600 K": 0.017, "900 K": 0.34}, "c": {"600 K": 0.017, "900 K": 0.34}}, "undoped_carriers_of_each_sign_per_cm3": {"600 K": 2.9e+17, "900 K": 6.5e+18}, "fermi_level_above_the_conduction_band_bottom_eV": {"300 K": [-0.08, -0.02, 0.07, 0.3], "600 K": [-0.22, -0.1, 0.04, 0.29], "900 K": [-0.24, -0.19, -0.01, 0.27]}, "conductivity_mass_in_electron_masses": {"300 K": [0.49, 0.5, 0.53, 0.7], "600 K": [0.55, 0.55, 0.57, 0.72], "900 K": [0.6, 0.61, 0.62, 0.75]}, "seebeck_mass_in_electron_masses": {"300 K": [0.95, 0.96, 0.99, 1.2], "600 K": [1.0, 1.0, 1.0, 1.2], "900 K": [1.1, 1.1, 1.1, 1.2]}, "highest_power_factor_over_relaxation_time_1e10_W_per_m_K2_s": {"300 K": 8.0, "600 K": 22, "900 K": 40}, "doping_at_that_power_factor_per_cm3": {"300 K": 9e+19, "600 K": 3e+20, "900 K": 5e+20}, "seebeck_coefficient_at_that_power_factor_microvolt_per_K": {"300 K": -131, "600 K": -131, "900 K": -137}, "gap_of_these_bands_eV": 0.77}, "ground_state": {"method": "r²SCAN", "program": "dft", "energy_above_hull_meV_per_atom": 0, "magnetic_order": "none"}, "notes_on_the_results": {"notes": ["The undoped crystal's own electrons and holes change the coefficient by 10 μV/K or more up to 10¹⁸ per cm³ at 600 K and up to 10¹⁹ at 900 K, and the second set's often at heavier doping and lower temperature too. Those values hang on the gap, and on giving electrons and holes the same relaxation time. r²SCAN usually makes a gap too narrow. HSE06 gives these bands a gap of 0.98 eV.", "The bands have a gap of 0.77 eV, against a gap of 0.80 eV without spin–orbit coupling.", "Within 0.3 eV of their bottom, the conduction bands have minima at the zone-boundary point k = (0, 0.5, 1) (3 valleys). Here k is in the reciprocal axes of the conventional cell. Valleys with a barrier of under 15 meV between them count as one. Where two bands cross, the interpolation can make the crossing look like a valley.", "The sums count the calculated bands' states within 1.2 eV of the band edges, with BoltzTraP2's limit on the Fermi function's argument (fd._FD_XMAX) set to 60. For the second set, our script finds the mean squared velocity at each energy in bins of 0.005 meV, on up to eight randomly shifted k-meshes.", "BoltzTraP2 interpolated the bands from 1,152 k-points that symmetry leaves distinct, and misses further points near the edges by about 1 meV. The crystal's lattice planes lie up to 8.3 Å apart, so each k-point near a band edge was put on a line of 16 across the zone, at right angles to those planes. As a check, the sums were repeated with lines of half as many, and with a Fourier series that is smoother from one line to the next, each time with other random shifts. That changes the given tables of Seebeck coefficients and conductivities by 2% or less, with a coefficient's size taken as at least 86 μV/K and at most 500.", "The undoped values hang on the gap, and the coefficient above all on the assumption that electrons and holes have the same relaxation time. At 300 K so few carriers cross the gap that they aren't given.", "The remaining notes are on the crystal's structure and ground state.", "At its size, the gap in r²SCAN is typically 20 to 40% too narrow, by our tests, and can be under half the real one."]}, "run_times": {"this_property": ["r²SCAN+SOC single point with band energies, 3 runs (6 atoms, 108 k-points): from 9 s (bands at 32 k-points) to 21 s (bands at 88 k-points) on 16 vCPUs, summing to 49 s.", "r²SCAN+SOC single point with band energies, 4 runs (6 atoms, 108 k-points): from 2.0 min to 3.0 min (both of those: bands at 229 k-points) on 4 vCPUs (Intel Xeon), summing to 10 min.", "BoltzTraP2, band interpolation and Boltzmann transport, 3 runs (6 atoms, 7 bands): from 16 s (584 irreducible k-points) to 19 s (1,152 irreducible k-points) on 4 vCPUs (AMD EPYC), summing to 54 s.", "BoltzTraP2, band interpolation and search for valleys (6 atoms, 7 bands, 243 irreducible k-points): 3 s on 4 vCPUs (Intel Xeon).", "Together these used 59 vCPU-minutes."]}}